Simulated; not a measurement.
{"material": "amorphous Ge₁₃Sb₅Te₇₁.₃Se₁₀.₇", "family": "chalcogenide glasses", "design": {"Ge": 13, "As": 0, "Sb": 5, "Si": 0, "Ga": 0, "chalcogens": {"Te": 87, "Se": 13}}, "nominal_atomic_percent": {"Ge": 13, "Sb": 5, "Te": 71.34, "Se": 10.66}, "method": "One small cell of this glass, which a learned potential quenched from the melt. r²SCAN-D3 in the DFT code relaxed the atoms without spin, in a cell whose volume the potential had set, and HSE06 was run on the result. A gap lies between a cell's highest filled and lowest empty levels at Γ. The gap without tail states leaves about four orbitals per hundred atoms out of each band. The formation energy is from the elements' crystals, with no correction. The quench is many orders of magnitude faster than any real melt's, and the glass has no hydrogen or pores, so a deposited film may be denser or lighter. This composition may crystallise or unmix when it is really melted. In tests r²SCAN-D3 lowered the potential's resting cells by 20 to 75 meV/atom, so the potential's structures are approximate.", "check_against_measurements": "None of these values has been checked against measurements.", "atoms_in_the_cell": {"Ge": 10, "Sb": 4, "Se": 9, "Te": 57}, "shows_crystalline_order": false, "formation_energy_ev_per_atom": 0.046, "r2scan_gap_ev": 0.289, "r2scan_gap_without_tail_states_ev": 0.96, "hse06_gap_ev": 0.45, "hse06_gap_without_tail_states_ev": 1.302, "relaxation": {"converged": true, "steps": 26, "energy_change_ev": -3.51, "largest_force_left_ev_per_angstrom": 0.059}, "structure_from_the_learned_potential": {"cubic_cell_side_angstrom": 14.138, "positions_angstrom": {"Ge": [[5.817, 10.958, 0.835], [7.589, 9.359, 12.093], [0.523, 13.987, 6.569], [13.159, 3.91, 8.926], [11.311, 0.588, 3.204], [1.869, 8.834, 10.124], [5.056, 4.202, 5.977], [4.162, 2.794, 2.698], [12.639, 1.316, 6.821], [2.814, 11.428, 7.17]], "Sb": [[11.399, 3.741, 1.619], [9.091, 12.645, 10.818], [4.318, 13.714, 7.097], [0.873, 11.271, 3.63]], "Se": [[4.179, 12.451, 1.766], [6.309, 9.099, 2.271], [4.647, 3.796, 8.248], [12.15, 9.076, 7.111], [0.701, 7.657, 8.44], [0.468, 11.78, 7.51], [7.545, 6.985, 11.855], [8.441, 9.167, 5.8], [13.119, 2.069, 2.814]], "Te": [[5.55, 6.735, 5.583], [2.663, 7.336, 12.154], [10.104, 10.818, 4.021], [4.576, 5.858, 0.408], [0.502, 5.612, 12.418], [0.902, 0.522, 11.769], [10.76, 6.858, 7.414], [11.826, 12.304, 2.232], [2.701, 12.678, 11.197], [5.497, 13.698, 9.661], [2.235, 1.221, 7.987], [7.981, 12.388, 0.389], [11.107, 7.191, 13.208], [4.018, 7.956, 2.166], [3.941, 9.911, 8.971], [3.082, 10.084, 4.949], [2.864, 4.021, 4.564], [12.07, 9.717, 10.725], [5.413, 0.733, 3.739], [5.853, 0.641, 13.75], [2.324, 2.14, 0.962], [12.507, 8.349, 1.202], [0.204, 6.333, 1.767], [2.009, 11.324, 0.989], [8.204, 10.214, 9.715], [11.182, 0.569, 13.164], [0.509, 10.597, 11.505], [6.773, 11.124, 6.127], [7.003, 7.564, 7.787], [8.923, 4.276, 7.171], [12.598, 8.829, 4.582], [10.678, 5.104, 4.218], [12.066, 1.578, 9.358], [1.379, 3.881, 10.254], [6.925, 2.441, 5.429], [6.515, 3.238, 10.755], [9.045, 4.162, 9.902], [5.593, 6.834, 10.182], [9.038, 6.95, 3.07], [13.387, 3.772, 6.326], [11.632, 12.273, 9.677], [6.23, 4.227, 1.91], [8.03, 2.024, 12.768], [13.544, 13.364, 13.82], [11.78, 5.979, 9.856], [9.408, 10.054, 13.873], [2.545, 5.717, 8.314], [10.481, 0.489, 5.683], [0.467, 6.812, 4.5], [3.936, 2.532, 12.865], [8.082, 0.067, 8.695], [12.324, 3.084, 12.94], [5.125, 10.139, 12.611], [1.502, 13.975, 4.138], [9.343, 1.805, 1.974], [7.823, 12.569, 4.025], [9.059, 5.84, 0.5]]}}, "structure_relaxed_by_dft": {"cubic_cell_side_angstrom": 14.138, "positions_angstrom": {"Ge": [[5.843, 11.007, 0.965], [7.633, 9.515, 12.099], [0.384, 14.101, 6.685], [13.088, 3.999, 8.932], [11.528, 0.674, 3.291], [1.654, 8.791, 9.765], [4.965, 3.863, 6.201], [4.128, 2.804, 2.768], [12.491, 1.398, 6.872], [2.827, 11.643, 7.257]], "Sb": [[11.533, 3.88, 1.596], [9.139, 12.93, 10.217], [4.058, 14.053, 7.35], [1.009, 11.314, 4.048]], "Se": [[4.194, 12.695, 1.495], [6.005, 9.197, 2.506], [4.845, 3.358, 8.455], [12.223, 8.693, 6.62], [0.917, 7.341, 8.056], [0.402, 11.777, 7.35], [7.796, 7.184, 11.608], [8.427, 8.714, 5.273], [13.24, 2.275, 3.241]], "Te": [[4.798, 6.523, 6.069], [2.601, 7.595, 11.959], [9.947, 10.621, 4.28], [4.691, 5.833, 0.226], [0.422, 5.942, 12.149], [0.845, 0.152, 11.63], [10.422, 6.643, 7.539], [12.129, 12.444, 2.447], [2.831, 12.474, 11.423], [5.072, 13.667, 9.991], [1.816, 1.202, 8.456], [8.099, 12.32, 0.686], [11.154, 7.042, 13.361], [3.857, 7.991, 1.745], [3.854, 10.056, 9.094], [3.461, 10.344, 5.115], [2.72, 3.496, 4.856], [11.547, 9.984, 10.003], [5.539, 0.792, 3.732], [6.092, 0.438, 13.554], [2.451, 2.183, 0.892], [13.072, 8.498, 0.66], [0.652, 6.497, 1.521], [1.975, 11.397, 1.341], [7.971, 10.427, 9.678], [11.297, 0.346, 13.069], [14.035, 10.255, 11.056], [6.887, 12.178, 6.659], [6.745, 7.372, 7.801], [9.207, 4.03, 7.529], [12.399, 7.818, 4.342], [10.448, 5.29, 4.567], [12.04, 1.623, 9.436], [1.273, 3.964, 10.341], [7.022, 2.77, 4.99], [7.033, 2.648, 10.593], [9.221, 4.386, 10.308], [5.603, 6.898, 10.345], [8.713, 7.015, 3.287], [13.375, 3.812, 6.322], [11.152, 12.245, 8.39], [6.022, 4.554, 2.277], [8.279, 2.057, 13.064], [13.528, 12.935, 13.74], [11.886, 6.188, 9.862], [9.425, 9.985, 13.956], [2.834, 5.541, 8.335], [10.411, 0.476, 5.682], [1.049, 7.51, 4.105], [4.258, 2.556, 12.991], [7.607, 0.305, 8.309], [12.532, 2.779, 13.156], [5.193, 10.146, 12.753], [1.689, 14.05, 4.441], [9.553, 1.972, 2.081], [7.872, 12.434, 4.084], [9.205, 5.431, 0.382]]}}, "run_times": ["a learned potential's quench at 0.5 K/ps in LAMMPS, 4 melts to a run, 4 runs (399 to 401 atoms): 6,303 to 6,339 s each on 4 vCPUs (AMD EPYC).", "a learned potential's quench of 6 small cells in LAMMPS (80 atoms): 206 s on 4 vCPUs (AMD EPYC).", "r²SCAN-D3 relaxation, 6 runs (78 to 80 atoms): 388 to 536 s each on 16 vCPUs (AMD EPYC, Intel Xeon).", "r²SCAN-D3 single point, 6 runs (78 to 80 atoms): 12 to 18 s each on 16 vCPUs (AMD EPYC, Intel Xeon).", "HSE06 single point, 6 runs (78 to 80 atoms): 37 to 59 s each on 16 vCPUs (AMD EPYC, Intel Xeon)."]}